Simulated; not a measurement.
{"material": "I4/mmm Ca₄Sb₂O(001) on I-42d MgGeP₂(110)", "family": "junctions of semiconductors and insulators", "design": {"substrate": "MgGeP2", "film": "Ca4Sb2O", "fit": 1}, "method": "One abrupt interface between two stoichiometric slabs in vacuum, at 0 K, with the film strained to the substrate. Indices are on the axes of each space group's standard setting. Each crystal was relaxed beforehand in r²SCAN+rVV10 in VASP. The learned potential PET-MAD ranked its faces and endings, and with D3 chose the arrangement, and but for magnetic metals and some other magnets set the film's thinning and inner displacements and each slab's far face, which DFT holds as they are. r²SCAN+rVV10 in our DFT code (PAW, 480 eV, dipole correction) relaxed up to 6 Å on each side of the interface, and the same atoms of each slab alone, for up to three pairs of endings. The values are those of the pair with the highest work of separation less the cost of its two cuts, which is the potential's less what the bare slabs gain in DFT. Band edges are those of the unstrained bulk crystals in HSE06, plus any spin–orbit shift from r²SCAN in VASP, lined up by the atoms' potentials in each slab's middle, and followed to the interface along any field there.", "check_against_measurements": {"summary": "The valence offsets were compared with published measurements on 103 pairs, whatever face was measured, and the conduction offsets on 40, many of them derived from measured gaps. They were 0.91 and 0.93 eV off (root mean square). Half of the valence offsets were within 0.38 eV, but 19 missed by over 1 eV, and the worst by 3.9 eV. Sorted afterwards, those with a face that is said to be made neutral by a partly filled plane, or with a warning of a field, did no better than predicting no change, and those with a gap of over 6 eV were about 1.2 eV off. The work and the dipole are unchecked. About a fifth of the library was added after this comparison: most of its magnets, ordered alloys and semimetals, every crystal of over 24 atoms, and those with Pr, Nd or a noble gas.", "properties": {"valence offset": {"bar": "missed, with a mean error in a change of 0.92 eV, against a bar of 0.35 and 1.76 for predicting no change", "least_change_taken_as_resolved": "0.95 eV"}, "conduction offset": {"bar": "missed, with a mean error in a change of 0.70 eV, against a bar of 0.35 and 1.42 for predicting no change", "least_change_taken_as_resolved": "0.95 eV"}}}, "known_limit": "Our DFT code often warns that a k-mesh, which is shifted off Γ, lacks the crystal's symmetry. For 107 bulk crystals with that warning, the HSE06 gaps were within 0.1 eV of VASP's. Its effect on the slabs is untested.", "warnings": ["Nothing tests how far the two crystals would react in time, or whether this interface could be grown. Other faces, endings or oxygen contents can give very different values."], "caution": "Some of these results are doubtful; see the notes after them.", "substrate": {"formula": "MgGeP2", "space_group": "I-42d", "lattice_lengths_A": [5.746, 5.746, 10.588], "face": "(110)", "cells_in_the_ending": 1, "outer_planes_before_relaxing": "MgGeP₂, MgGeP₂ at 2.2 Å", "on_the_relaxed_bare_face": "each element's outermost atom lies at a depth of 0.0 Å for P, 0.7 Å for Mg and 0.8 Å for Ge", "hse06_gap_eV": 2.09, "r2scan_rvv10_gap_without_spin_orbit_coupling_eV": 1.67, "spin_orbit_coupling_included": true, "bare_ionisation_energy_eV": 5.79, "bare_electron_affinity_eV": 3.71}, "film": {"formula": "Ca4Sb2O", "space_group": "I4/mmm", "lattice_lengths_A": [4.679, 4.679, 16.253], "face": "(001)", "cells_in_the_ending": 1, "outer_planes_before_relaxing": "Ca, Sb at 0.4 Å, Ca₂O at 2.7 Å", "on_the_relaxed_bare_face": "each element's outermost atom lies at a depth of 0.0 Å for Ca, 0.2 Å for Sb and 2.5 Å for O", "note": "The lattice lengths are the unstrained crystal's, and the bare levels the strained film's.", "hse06_gap_eV": 1.36, "r2scan_rvv10_gap_without_spin_orbit_coupling_eV": 1.24, "spin_orbit_coupling_included": true, "bare_ionisation_energy_eV": 4.01, "bare_electron_affinity_eV": 2.64}, "fit": "6 cells of Ca₄Sb₂O(001) on 3 of MgGeP₂(110), with [1-10] along [1-11], in 129.1 Å² and 234 atoms; the film is strained by +3.3% and −4.9% in the plane and +0.7% along its normal", "values": {"valence_offset_eV": 0.8, "conduction_offset_eV": 0.07, "work_of_separation_J_per_m2": 0.65, "shortest_distance_across_A": 2.58, "interface_dipole_eV": -0.99, "alignment": "between types I and II, as the two conduction edges are nearly level"}, "standard_errors": {}, "definitions": {"valence_offset_eV": "The film's valence edge less the substrate's.", "conduction_offset_eV": "The film's conduction edge less the substrate's.", "work_of_separation_J_per_m2": "The energy to part the interface into two relaxed slabs, with the film still strained.", "shortest_distance_across_A": "The shortest distance between an atom of the substrate and one of the film.", "interface_dipole_eV": "How far joining raises the film's levels against the substrate's, from where a common vacuum level puts them."}, "search": ["the learned potential PET-MAD, with D3's dispersion, relaxed 32 placings, and has a work of separation of 0.73 J/m² for this one", "MgGeP₂ ends, before relaxing and in one cell of its face, in MgGeP₂, MgGeP₂ at 2.2 Å", "Ca₄Sb₂O ends, before relaxing and in one cell of its face, in Ca, Sb at 0.4 Å, Ca₂O at 2.7 Å"], "other_endings": [], "bonding": "shortest distance across 2.58 Å (Sb–P, the film's atom first); contacts within 1.17 times their covalent radii and 0.7 Å of both atoms' shortest: Sb–P 0.8 per nm² at 2.58 Å, Ca–P 5.4 per nm² at 2.70–3.18 Å, Ca–Ge 1.5 per nm² at 2.87–3.29 Å, Sb–Ge 0.8 per nm² at 2.89 Å, Sb–Mg 1.5 per nm² at 2.99–3.16 Å, Ca–Mg 0.8 per nm² at 3.36 Å", "structure": {"cell_A": [[6.673, 0.0, 0.0], [1.495, 19.338, 0.0], [0.0, 0.0, 53.76]], "symbols": "P Mg Ge P P Mg Ge P P Mg Ge P P Mg Ge P P Mg Ge P P Mg Ge P P Mg Ge P P Mg Ge P P Mg Ge P P Mg Ge P P Mg Ge P P Mg Ge P P Mg Ge P P Mg Ge P P Mg Ge P P Mg Ge P P Mg Ge P P Mg Ge P P Mg Ge P P Mg Ge P P Mg Ge P P Mg Ge P P Mg Ge P P Mg Ge P P Mg Ge P P Mg Ge P P Mg Ge P Ca Sb Ca Ca O Sb Ca Ca Sb Ca Ca O Sb Ca Ca Sb Ca Ca O Sb Ca Ca Sb Ca Ca O Sb Ca Ca Sb Ca Ca O Sb Ca Ca Sb Ca Ca O Sb Ca Ca Sb Ca Ca O Sb Ca Ca Sb Ca Ca O Sb Ca Ca Sb Ca Ca O Sb Ca Ca Sb Ca Ca O Sb Ca Ca Sb Ca Ca O Sb Ca Ca Sb Ca Ca O Sb Ca Ca Sb Ca Ca O Sb Ca Ca Sb Ca Ca O Sb Ca Ca Sb Ca Ca O Sb Ca Ca Sb Ca Ca O Sb Ca Ca Sb Ca Ca O Sb Ca Ca Sb Ca Ca O Sb Ca", "substrate_atoms": 108, "positions_from_the_learned_potential_A": [[4.84, 3.84, 6.51], [5.19, 6.23, 7.19], [2.94, 3.09, 7.31], [2.57, 0.84, 6.88], [1.49, 4.1, 8.77], [5.8, 3.23, 8.82], [1.64, 6.43, 8.9], [5.57, 0.72, 9.08], [2.24, 0.7, 10.83], [2.47, 3.22, 10.97], [4.97, 6.44, 10.98], [4.86, 4.12, 11.05], [5.7, 0.9, 12.87], [1.61, 6.45, 12.99], [5.81, 3.22, 12.99], [1.35, 3.93, 13.12], [4.69, 3.93, 14.9], [4.95, 6.45, 15.03], [2.47, 3.22, 15.03], [2.36, 0.9, 15.15], [1.5, 4.13, 16.93], [5.81, 3.22, 17.06], [1.61, 6.45, 17.06], [5.55, 0.71, 17.18], [2.13, 0.75, 18.92], [2.39, 3.26, 19.18], [5.01, 6.37, 19.03], [4.81, 4.07, 19.19], [5.54, 0.89, 20.99], [1.72, 6.46, 21.04], [5.73, 3.2, 21.15], [1.24, 3.98, 21.41], [4.56, 3.88, 23.04], [7.86, 19.34, 23.24], [2.37, 3.0, 23.21], [2.15, 0.74, 23.23], [3.11, 10.29, 6.51], [3.46, 12.67, 7.19], [1.22, 9.53, 7.31], [0.84, 7.29, 6.88], [6.44, 10.55, 8.77], [4.07, 9.67, 8.82], [6.59, 12.88, 8.9], [3.84, 7.17, 9.08], [7.19, 7.14, 10.83], [7.41, 9.67, 10.97], [3.24, 12.89, 10.98], [3.13, 10.56, 11.05], [3.97, 7.35, 12.87], [6.56, 12.89, 12.99], [4.08, 9.67, 12.99], [6.3, 10.38, 13.12], [2.96, 10.38, 14.9], [3.22, 12.89, 15.03], [0.75, 9.67, 15.03], [0.64, 7.35, 15.15], [6.45, 10.57, 16.93], [4.08, 9.67, 17.06], [6.56, 12.89, 17.06], [3.82, 7.15, 17.18], [7.18, 7.18, 18.95], [0.77, 9.73, 19.16], [3.23, 12.87, 19.07], [3.19, 10.54, 19.26], [4.15, 7.23, 20.98], [6.62, 13.04, 21.29], [4.37, 9.51, 21.03], [6.5, 10.5, 21.49], [3.45, 10.01, 23.08], [5.21, 6.43, 23.19], [1.23, 9.44, 23.21], [0.93, 7.22, 23.24], [1.39, 16.73, 6.51], [1.74, 19.12, 7.19], [6.16, 15.98, 7.31], [5.79, 13.74, 6.88], [4.71, 16.99, 8.77], [2.34, 16.12, 8.82], [4.86, 19.32, 8.9], [2.12, 13.61, 9.08], [5.46, 13.59, 10.83], [5.69, 16.11, 10.97], [1.52, 19.34, 10.98], [1.4, 17.01, 11.05], [2.25, 13.8, 12.87], [4.83, 19.34, 12.99], [2.36, 16.12, 12.99], [4.57, 16.82, 13.12], [7.91, 16.82, 14.9], [1.5, 19.34, 15.03], [5.69, 16.12, 15.03], [5.58, 13.8, 15.15], [4.72, 17.02, 16.93], [2.36, 16.12, 17.06], [4.83, 19.34, 17.06], [2.1, 13.6, 17.18], [5.46, 13.55, 19.04], [5.66, 16.08, 19.05], [6.61, 0.01, 19.11], [7.98, 17.02, 19.17], [2.29, 13.82, 21.03], [3.16, 0.04, 21.09], [2.28, 16.2, 21.1], [4.48, 16.84, 21.11], [7.76, 16.7, 23.03], [3.87, 12.24, 22.21], [5.41, 16.3, 23.13], [5.26, 13.9, 23.46], [5.21, 3.75, 47.25], [1.87, 3.75, 47.01], [3.42, 2.14, 44.71], [3.67, 5.36, 44.68], [5.21, 3.75, 44.77], [1.87, 3.75, 42.4], [5.21, 3.75, 41.97], [1.87, 3.75, 39.22], [5.21, 3.75, 38.79], [3.67, 5.36, 36.5], [3.42, 2.14, 36.5], [1.87, 3.75, 36.5], [5.21, 3.75, 34.22], [1.87, 3.75, 33.78], [5.21, 3.75, 31.03], [1.87, 3.75, 30.6], [6.97, 5.38, 28.35], [6.79, 2.13, 28.37], [5.23, 3.74, 28.36], [1.9, 3.74, 25.95], [5.28, 3.7, 25.73], [5.71, 10.2, 47.25], [2.37, 10.2, 47.01], [3.92, 8.59, 44.71], [4.16, 11.81, 44.68], [5.71, 10.2, 44.77], [2.37, 10.2, 42.4], [5.71, 10.2, 41.97], [2.37, 10.2, 39.22], [5.71, 10.2, 38.79], [4.16, 11.81, 36.5], [3.91, 8.59, 36.5], [2.37, 10.2, 36.5], [5.71, 10.2, 34.22], [2.37, 10.2, 33.78], [5.71, 10.2, 31.03], [2.37, 10.2, 30.6], [7.46, 11.81, 28.35], [7.14, 8.61, 28.32], [5.62, 10.23, 28.55], [2.11, 10.17, 26.05], [5.43, 10.03, 25.17], [2.12, 6.97, 47.25], [5.46, 6.97, 47.01], [7.0, 5.36, 44.71], [7.25, 8.59, 44.68], [2.12, 6.97, 44.77], [5.46, 6.97, 42.4], [2.12, 6.97, 41.97], [5.46, 6.97, 39.22], [2.12, 6.97, 38.79], [7.25, 8.59, 36.5], [7.0, 5.36, 36.5], [5.46, 6.98, 36.5], [2.12, 6.97, 34.22], [5.46, 6.97, 33.78], [2.12, 6.97, 31.03], [5.46, 6.97, 30.6], [3.84, 8.62, 28.36], [3.65, 5.37, 28.36], [2.05, 6.95, 28.37], [5.3, 6.95, 26.12], [2.07, 6.97, 25.76], [6.21, 16.64, 47.25], [2.87, 16.64, 47.01], [4.41, 15.03, 44.71], [4.66, 18.25, 44.68], [6.21, 16.64, 44.77], [2.87, 16.64, 42.4], [6.21, 16.64, 41.97], [2.87, 16.64, 39.22], [6.21, 16.64, 38.79], [4.66, 18.26, 36.5], [4.41, 15.03, 36.5], [2.87, 16.64, 36.5], [6.2, 16.64, 34.22], [2.87, 16.64, 33.78], [6.21, 16.64, 31.03], [2.87, 16.64, 30.6], [8.06, 18.25, 28.41], [1.18, 15.02, 28.3], [6.28, 16.63, 28.39], [3.01, 16.71, 26.25], [6.35, 16.78, 25.8], [2.62, 13.42, 47.25], [5.96, 13.42, 47.01], [7.5, 11.81, 44.71], [7.75, 15.03, 44.68], [2.62, 13.42, 44.77], [5.96, 13.42, 42.4], [2.62, 13.42, 41.97], [5.96, 13.42, 39.22], [2.62, 13.42, 38.79], [7.75, 15.03, 36.5], [7.5, 11.81, 36.5], [5.96, 13.42, 36.5], [2.62, 13.42, 34.22], [5.96, 13.42, 33.78], [2.62, 13.42, 31.03], [5.96, 13.42, 30.6], [4.44, 14.99, 28.36], [4.07, 11.82, 28.18], [2.62, 13.39, 28.68], [6.04, 13.42, 25.86], [2.41, 14.43, 24.35], [1.63, 0.53, 47.25], [4.96, 0.53, 47.01], [8.0, 18.26, 44.71], [6.75, 2.14, 44.68], [1.62, 0.53, 44.77], [4.96, 0.53, 42.4], [1.62, 0.53, 41.97], [4.96, 0.53, 39.22], [1.62, 0.53, 38.79], [6.75, 2.14, 36.5], [8.0, 18.25, 36.5], [4.96, 0.53, 36.5], [1.62, 0.53, 34.22], [4.96, 0.53, 33.78], [1.62, 0.53, 31.03], [4.96, 0.53, 30.6], [3.48, 2.13, 28.35], [4.72, 18.22, 28.44], [1.71, 0.56, 28.43], [5.13, 0.55, 26.06], [1.79, 0.49, 25.89]], "relaxed_positions_A": [[4.84, 3.84, 6.51], [5.19, 6.23, 7.19], [2.94, 3.09, 7.31], [2.57, 0.84, 6.88], [1.49, 4.1, 8.77], [5.8, 3.23, 8.82], [1.64, 6.43, 8.9], [5.57, 0.72, 9.08], [2.24, 0.7, 10.83], [2.47, 3.22, 10.97], [4.97, 6.44, 10.98], [4.86, 4.12, 11.05], [5.7, 0.9, 12.87], [1.61, 6.45, 12.99], [5.81, 3.22, 12.99], [1.35, 3.93, 13.12], [4.69, 3.93, 14.9], [4.95, 6.45, 15.03], [2.47, 3.22, 15.03], [2.36, 0.9, 15.15], [1.5, 4.13, 16.93], [5.81, 3.22, 17.06], [1.61, 6.45, 17.06], [5.55, 0.71, 17.18], [2.14, 0.75, 18.92], [2.38, 3.26, 19.19], [5.0, 6.36, 19.04], [4.8, 4.07, 19.19], [5.55, 0.88, 21.0], [1.72, 6.45, 21.03], [5.73, 3.2, 21.15], [1.24, 3.98, 21.41], [4.56, 3.88, 23.04], [7.87, 19.31, 23.23], [2.37, 2.99, 23.22], [2.16, 0.74, 23.23], [3.11, 10.29, 6.51], [3.46, 12.67, 7.19], [1.22, 9.53, 7.31], [0.84, 7.29, 6.88], [6.44, 10.55, 8.77], [4.07, 9.67, 8.82], [6.59, 12.88, 8.9], [3.84, 7.17, 9.08], [7.19, 7.14, 10.83], [7.41, 9.67, 10.97], [3.24, 12.89, 10.98], [3.13, 10.56, 11.05], [3.97, 7.35, 12.87], [6.56, 12.89, 12.99], [4.08, 9.67, 12.99], [6.3, 10.38, 13.12], [2.96, 10.38, 14.9], [3.22, 12.89, 15.03], [0.75, 9.67, 15.03], [0.64, 7.35, 15.15], [6.45, 10.57, 16.93], [4.08, 9.67, 17.06], [6.56, 12.89, 17.06], [3.82, 7.15, 17.18], [7.18, 7.17, 18.94], [0.8, 9.72, 19.15], [3.23, 12.87, 19.07], [3.21, 10.54, 19.25], [4.14, 7.24, 20.98], [6.6, 13.06, 21.32], [4.38, 9.52, 21.03], [6.53, 10.49, 21.45], [3.46, 10.01, 23.08], [5.19, 6.42, 23.19], [1.24, 9.4, 23.15], [0.92, 7.2, 23.25], [1.39, 16.73, 6.51], [1.74, 19.12, 7.19], [6.16, 15.98, 7.31], [5.79, 13.74, 6.88], [4.71, 16.99, 8.77], [2.34, 16.12, 8.82], [4.86, 19.32, 8.9], [2.12, 13.61, 9.08], [5.46, 13.59, 10.83], [5.69, 16.11, 10.97], [1.52, 19.34, 10.98], [1.4, 17.01, 11.05], [2.25, 13.8, 12.87], [4.83, 19.34, 12.99], [2.36, 16.12, 12.99], [4.57, 16.82, 13.12], [7.91, 16.82, 14.9], [1.5, 19.34, 15.03], [5.69, 16.12, 15.03], [5.58, 13.8, 15.15], [4.72, 17.02, 16.93], [2.36, 16.12, 17.06], [4.83, 19.34, 17.06], [2.1, 13.6, 17.18], [5.46, 13.56, 19.04], [5.68, 16.08, 19.05], [6.61, 0.0, 19.11], [8.0, 17.02, 19.16], [2.27, 13.83, 21.01], [3.16, 0.03, 21.08], [2.31, 16.21, 21.1], [4.51, 16.84, 21.09], [7.75, 16.7, 23.01], [3.81, 12.29, 22.26], [5.39, 16.35, 23.16], [5.23, 13.92, 23.46], [5.2, 3.75, 47.27], [1.86, 3.76, 47.03], [3.41, 2.14, 44.73], [3.66, 5.37, 44.7], [5.2, 3.75, 44.79], [1.86, 3.76, 42.42], [5.2, 3.76, 41.99], [1.86, 3.75, 39.24], [5.2, 3.76, 38.81], [3.66, 5.37, 36.52], [3.4, 2.14, 36.52], [1.86, 3.76, 36.52], [5.2, 3.76, 34.24], [1.86, 3.76, 33.8], [5.2, 3.75, 31.06], [1.86, 3.76, 30.62], [6.96, 5.38, 28.36], [6.79, 2.13, 28.38], [5.22, 3.76, 28.35], [1.9, 3.76, 25.96], [5.27, 3.7, 25.74], [5.7, 10.2, 47.27], [2.36, 10.2, 47.03], [3.91, 8.59, 44.73], [4.15, 11.81, 44.7], [5.7, 10.2, 44.79], [2.36, 10.2, 42.42], [5.7, 10.2, 41.99], [2.36, 10.2, 39.24], [5.7, 10.2, 38.81], [4.15, 11.81, 36.52], [3.9, 8.59, 36.52], [2.36, 10.2, 36.52], [5.7, 10.2, 34.24], [2.36, 10.2, 33.8], [5.7, 10.2, 31.06], [2.36, 10.2, 30.62], [7.44, 11.83, 28.38], [7.13, 8.62, 28.34], [5.6, 10.23, 28.55], [2.07, 10.19, 26.05], [5.44, 10.06, 25.22], [2.11, 6.98, 47.27], [5.45, 6.98, 47.03], [6.99, 5.37, 44.73], [7.24, 8.59, 44.7], [2.11, 6.98, 44.79], [5.45, 6.98, 42.42], [2.11, 6.98, 41.99], [5.45, 6.98, 39.24], [2.11, 6.98, 38.81], [7.24, 8.59, 36.52], [6.99, 5.37, 36.52], [5.45, 6.98, 36.52], [2.11, 6.98, 34.24], [5.45, 6.98, 33.8], [2.11, 6.98, 31.06], [5.45, 6.98, 30.62], [3.83, 8.62, 28.39], [3.65, 5.38, 28.38], [2.04, 6.96, 28.36], [5.29, 6.97, 26.12], [2.06, 6.98, 25.78], [6.2, 16.65, 47.27], [2.86, 16.65, 47.03], [4.4, 15.04, 44.73], [4.65, 18.26, 44.7], [6.2, 16.65, 44.79], [2.86, 16.65, 42.42], [6.19, 16.65, 41.99], [2.86, 16.65, 39.24], [6.2, 16.65, 38.81], [4.65, 18.26, 36.52], [4.4, 15.04, 36.52], [2.86, 16.65, 36.52], [6.19, 16.65, 34.24], [2.86, 16.65, 33.8], [6.2, 16.65, 31.06], [2.86, 16.65, 30.62], [8.04, 18.26, 28.43], [1.18, 15.03, 28.33], [6.26, 16.63, 28.39], [2.99, 16.72, 26.3], [6.32, 16.77, 25.84], [2.61, 13.42, 47.27], [5.94, 13.43, 47.03], [7.49, 11.81, 44.73], [7.74, 15.04, 44.7], [2.61, 13.42, 44.79], [5.95, 13.43, 42.42], [2.61, 13.43, 41.99], [5.95, 13.42, 39.24], [2.61, 13.43, 38.81], [7.74, 15.04, 36.52], [7.49, 11.81, 36.52], [5.95, 13.43, 36.52], [2.61, 13.43, 34.24], [5.95, 13.43, 33.8], [2.61, 13.42, 31.06], [5.95, 13.43, 30.62], [4.43, 14.99, 28.39], [4.06, 11.83, 28.2], [2.6, 13.39, 28.72], [6.07, 13.4, 25.85], [2.41, 14.5, 24.37], [1.61, 0.53, 47.27], [4.95, 0.53, 47.03], [7.99, 18.26, 44.73], [6.74, 2.14, 44.7], [1.61, 0.53, 44.79], [4.95, 0.53, 42.42], [1.61, 0.53, 41.99], [4.95, 0.53, 39.24], [1.61, 0.53, 38.81], [6.74, 2.14, 36.52], [7.99, 18.26, 36.52], [4.95, 0.53, 36.52], [1.61, 0.53, 34.24], [4.95, 0.53, 33.8], [1.61, 0.53, 31.06], [4.95, 0.53, 30.62], [3.48, 2.13, 28.36], [4.7, 18.22, 28.46], [1.71, 0.57, 28.44], [5.14, 0.55, 26.08], [1.8, 0.49, 25.89]], "largest_force_eV_per_A": 0.068}, "notes_on_the_results": {"warnings": ["The joined cell has rearranged, moving an atom of Mg in MgGeP₂ by 1.2 Å and an atom of Ca in Ca₄Sb₂O by 1.7 Å, and another search could end elsewhere.", "The crystals have begun to react or mix, and the values include that. These atoms have lost at least half of their shortest bonds to their own crystal, and are bonded to the other: 1 Ca of Ca₄Sb₂O (from O to P)."]}, "run_times": ["structure search with the learned potential PET-MAD and D3 (234 atoms): 302 s on 16 vCPUs (Intel Xeon).", "r²SCAN+rVV10 potentials and edges of a bulk crystal in our DFT code, 2 runs (7 to 8 atoms): 5 to 9 s each on 16 vCPUs (AMD EPYC).", "HSE06 band edges of a bulk crystal in our DFT code, 2 runs (7 to 8 atoms): 9 to 10 s each on 16 vCPUs (AMD EPYC).", "r²SCAN+rVV10 relaxation of a slab in our DFT code (234 atoms): 856 s on 60 vCPUs (AMD EPYC).", "r²SCAN+rVV10 single point of a slab in our DFT code (234 atoms): 358 s on 60 vCPUs (AMD EPYC).", "r²SCAN+rVV10 relaxation of a slab in our DFT code, 2 runs (108 to 126 atoms): 148 to 184 s each on 16 vCPUs (AMD EPYC).", "r²SCAN+rVV10 single point of a slab in our DFT code, 2 runs (108 to 126 atoms): 59 to 185 s each on 16 vCPUs (AMD EPYC)."]}